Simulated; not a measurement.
{"title": "Ordered monolayers of R–SH (R = 11-aminoundecyl) on bare RuAl(110)", "method": "Plane-wave PAW DFT in VASP 6.6.1, at 0 K with no vibrations. rev-vdW-DF2 relaxed the structures, and r²SCAN+rVV10, optB88-vdW and BEEF-vdW are single points on those. The three vdW-DFs use VASP's recommended PAW datasets at 500 eV, and r²SCAN+rVV10 harder ones at 600 eV. The single points have real-space projectors, a dipole correction and on a metal a finer mesh of k-points than the relaxations. Smearing is Gaussian, of 0.15 eV on a metal and otherwise 0.03, and energies are extrapolated to none. At each density, rigid molecules with extended chains were packed from random starts, the learned potential PET-MAD-S with D3 relaxed and varied the best of those, and DFT relaxed the lowest few. The free molecule is the lowest of up to four conformers, with its chain extended. Where a layer seemed to lie too high it had a further start, which was built from a like layer with another tail or on a like face, or came from a longer search on the potential.", "known_errors": "This kind of calculation missed our marks against measured monolayers, each of which was compared at its measured density, or else at the one with the lowest energy per molecule. For 33 layers the change of work function was off by 0.5 to 0.6 eV (69 to 87%, by the functional), mostly too negative, which is about as poor as guessing one value. Only 8 of those were measured from a clean face, and there rev-vdW-DF2 was off by 0.4 eV (56%). The tilts of 22 were off by 23° (109%), mostly too large. The thicknesses of 13 were off by 18%, and the densities of 18 by 19%, both mostly too small. The energies are unchecked. A second, harder search of 55 random layers found a packing over 0.1 eV lower for 3 of them, by up to 0.3 eV (16%). It moved their changes of work function, which depend strongly on the packing, by about 0.14 eV (12%) on average, and by up to 1.6 eV. Finer k-points moved 16 layers' energies by at most 0.02 eV (0.3% on average). The layer is a perfect crystal with at most three molecules in its cell, on a flat face. So small a cell can space the heads unevenly, which overstates a layer's crowding. A real layer has disordered chains, domains and pinholes, and may rebuild the face, as thiolates do on Cu, Ag and Au by binding adatoms. The search started from the stated form of the head, with acidic protons free to move, so another form may be lower. No barrier to forming the layer, or to its falling apart, was calculated. The energies leave out the entropy that a gas loses on binding, and any solvent, so they don't by themselves say which density forms. ", "face": {"name": "bare RuAl(110)", "made": "The slab was cut from the bulk crystal, with 4 atomic layers. The lowest 2 are held at the bulk's places. It keeps the lattice constants of r²SCAN+rVV10, and was relaxed again in each layer's own cell.", "caveat": "In r²SCAN+rVV10 this slab is slightly lower with weak magnetic moments, which may be an artefact of the functional."}, "molecule": {"formula": "C₁₁H₂₅NS", "smiles": "SCCCCCCCCCCCN", "R": "11-aminoundecyl"}, "equation": "R–SH → RS* + ½ H₂", "notation": "* marks what is on the face, and a negative energy is downhill from the clean face and the gas. A tilt is from the face's normal, and the thickness runs from the clean face's highest atom to each molecule's highest, both other than H, and is averaged over the cell's molecules. The change of work function is that of the vacuum level over the face, against that under the slab.", "layers": [{"molecules_per_nm²": 5.32, "area_per_molecule_Å²": 18.8, "molecules_in_the_cell": 2, "k_points": "6×8", "energy_of_the_equation_per_molecule_eV": {"rev-vdW-DF2": -2.93, "r²SCAN+rVV10": -3.07, "optB88-vdW": -3.28, "BEEF-vdW": -2.23}, "energy_per_area_in_rev-vdW-DF2_eV_per_nm²": -15.6, "change_of_work_function_eV": {"rev-vdW-DF2": -0.75, "r²SCAN+rVV10": -0.78, "optB88-vdW": -0.7, "BEEF-vdW": -0.64}, "work_function_of_the_clean_slab_eV": {"rev-vdW-DF2": 4.94, "r²SCAN+rVV10": 4.81, "optB88-vdW": 4.91, "BEEF-vdW": 4.91}, "tilt_of_each_tail_degrees": [29, 27], "thickness_Å": 15.5, "gauche_bonds_within_the_cell's_tails": 0, "each_molecule's_bonds_to_the_face_Å": ["S–Ru 2.32, S–Ru 2.41", "S–Ru 2.28, S–Ru 2.38"], "packings_relaxed_with_the_potential": 80, "DFT's_other_packings_above_it_eV_per_molecule": [0.0, 0.1]}, {"molecules_per_nm²": 3.99, "area_per_molecule_Å²": 25.1, "molecules_in_the_cell": 1, "k_points": "9×9", "energy_of_the_equation_per_molecule_eV": {"rev-vdW-DF2": -3.15, "r²SCAN+rVV10": -3.29, "optB88-vdW": -3.44, "BEEF-vdW": -2.55}, "energy_per_area_in_rev-vdW-DF2_eV_per_nm²": -12.6, "change_of_work_function_eV": {"rev-vdW-DF2": -0.44, "r²SCAN+rVV10": -0.46, "optB88-vdW": -0.4, "BEEF-vdW": -0.33}, "work_function_of_the_clean_slab_eV": {"rev-vdW-DF2": 4.97, "r²SCAN+rVV10": 4.81, "optB88-vdW": 4.92, "BEEF-vdW": 4.91}, "tilt_of_each_tail_degrees": [45], "thickness_Å": 12.6, "gauche_bonds_within_the_cell's_tails": 0, "each_molecule's_bonds_to_the_face_Å": ["S–Ru 2.33, S–Ru 2.34"], "packings_relaxed_with_the_potential": 64}, {"molecules_per_nm²": 3.19, "area_per_molecule_Å²": 31.3, "molecules_in_the_cell": 2, "k_points": "4×8", "energy_of_the_equation_per_molecule_eV": {"rev-vdW-DF2": -3.06, "r²SCAN+rVV10": -3.19, "optB88-vdW": -3.35, "BEEF-vdW": -2.45}, "energy_per_area_in_rev-vdW-DF2_eV_per_nm²": -9.8, "change_of_work_function_eV": {"rev-vdW-DF2": -1.0, "r²SCAN+rVV10": -1.02, "optB88-vdW": -0.97, "BEEF-vdW": -0.9}, "work_function_of_the_clean_slab_eV": {"rev-vdW-DF2": 4.97, "r²SCAN+rVV10": 4.82, "optB88-vdW": 4.92, "BEEF-vdW": 4.91}, "tilt_of_each_tail_degrees": [57, 56], "thickness_Å": 10.3, "gauche_bonds_within_the_cell's_tails": 0, "each_molecule's_bonds_to_the_face_Å": ["S–Ru 2.34, S–Ru 2.35", "S–Ru 2.33, S–Ru 2.34"], "packings_relaxed_with_the_potential": 80, "DFT's_other_packings_above_it_eV_per_molecule": [0.0, 0.04, 0.12]}], "between_the_densities": {"molecules_per_nm²_with_the_lowest_energy_per_molecule": {"rev-vdW-DF2": 3.99, "r²SCAN+rVV10": 3.99, "optB88-vdW": 3.99, "BEEF-vdW": 3.99}, "one_density_is_within_0.05_eV_of_the_lowest_in_every_method": true, "energy_of_each_added_molecule_eV": {"from 3.19 to 3.99 per nm²": {"rev-vdW-DF2": -3.5, "r²SCAN+rVV10": -3.7, "optB88-vdW": -3.8, "BEEF-vdW": -3.0}, "from 3.99 to 5.32 per nm²": {"rev-vdW-DF2": -2.3, "r²SCAN+rVV10": -2.4, "optB88-vdW": -2.8, "BEEF-vdW": -1.3}}, "note": "An added molecule's energy is a small difference between two layers, which magnifies their errors several times."}, "structure_of_one_layer": {"molecules_per_nm²": 5.32, "cell_Å": [[-5.954, 4.21, 0.0], [-2.977, -4.21, 0.0], [0.0, 0.0, 42.0]], "atoms_Å": ["Ru -2.98 2.10 1.00 held", "Al -1.49 0.00 1.00 held", "Ru -2.98 0.00 3.10 held", "Al -4.47 -2.10 3.10 held", "Ru -2.97 2.10 5.22", "Al -4.45 0.01 5.24", "Ru -5.92 0.04 7.38", "Al -4.45 2.19 7.29", "Ru -2.98 -2.10 1.00 held", "Al -7.44 0.00 1.00 held", "Ru 0.00 0.00 3.10 held", "Al -1.49 -2.10 3.10 held", "Ru -2.98 -2.10 5.21", "Al -1.49 -0.01 5.25", "Ru -2.96 0.05 7.70", "Al -4.45 -2.08 7.24", "Ru -5.95 2.10 1.00 held", "Al -4.47 0.00 1.00 held", "Ru -5.95 0.00 3.10 held", "Al -4.47 2.10 3.10 held", "Ru -5.95 2.10 5.21", "Al -7.45 -0.00 5.17", "Ru -3.01 -4.22 7.38", "Al -1.51 -2.16 7.29", "S -4.20 -4.40 9.37", "C -3.82 -3.02 10.56", "C -2.91 -3.54 11.67", "C -2.60 -2.45 12.71", "C -1.78 -2.97 13.89", "C -1.49 -1.92 14.97", "C -0.70 -2.48 16.16", "C -0.39 -1.45 17.24", "C 0.40 -2.03 18.42", "C 0.73 -1.00 19.49", "C 1.54 -1.56 20.67", "C 1.96 -0.48 21.66", "N 2.83 -0.90 22.77", "H -4.77 -2.64 10.95", "H -3.33 -2.21 10.00", "H -3.39 -4.40 12.17", "H -1.97 -3.92 11.23", "H -2.05 -1.63 12.21", "H -3.54 -2.01 13.08", "H -2.32 -3.82 14.36", "H -0.83 -3.40 13.52", "H -0.93 -1.08 14.52", "H -2.44 -1.49 15.33", "H 0.24 -2.93 15.79", "H -1.27 -3.32 16.60", "H -1.33 -1.01 17.61", "H 0.18 -0.62 16.79", "H -0.18 -2.86 18.87", "H 1.33 -2.49 18.04", "H -0.20 -0.54 19.87", "H 1.30 -0.17 19.03", "H 2.45 -2.06 20.28", "H 0.96 -2.34 21.19", "H 1.07 0.00 22.10", "H 2.49 0.32 21.10", "H 2.30 -1.44 23.46", "H 3.58 -1.51 22.43", "S -4.71 0.04 9.31", "C -4.70 1.44 10.53", "C -4.22 0.86 11.85", "C -3.95 1.91 12.92", "C -3.24 1.32 14.14", "C -2.91 2.34 15.21", "C -2.12 1.76 16.38", "C -1.79 2.79 17.46", "C -0.99 2.21 18.62", "C -0.64 3.25 19.69", "C 0.15 2.68 20.87", "C 0.58 3.75 21.87", "N 1.40 3.28 23.00", "H -5.73 1.83 10.58", "H -4.04 2.24 10.15", "H -4.96 0.12 12.22", "H -3.30 0.28 11.67", "H -3.33 2.72 12.50", "H -4.90 2.39 13.24", "H -3.86 0.50 14.57", "H -2.30 0.83 13.80", "H -2.33 3.17 14.76", "H -3.85 2.80 15.59", "H -1.19 1.30 16.00", "H -2.70 0.93 16.83", "H -2.72 3.24 17.83", "H -1.21 3.62 17.00", "H -1.56 1.38 19.09", "H -0.06 1.75 18.24", "H -1.57 3.72 20.06", "H -0.06 4.06 19.22", "H 1.04 2.16 20.48", "H -0.45 1.90 21.39", "H -0.30 4.26 22.28", "H 1.16 4.52 21.32", "H 0.83 2.77 23.67", "H 2.13 2.64 22.68"]}, "run_times": ["rev-vdW-DF2 relaxation of a molecule in VASP, with the learned potential PET-MAD-S choosing the steps, 3 runs (38 atoms): 354 to 620 s each on 32 vCPUs (AMD EPYC, Intel Xeon).", "single points of a molecule in VASP, in rev-vdW-DF2, optB88-vdW, BEEF-vdW (38 atoms): 423 s on 32 vCPUs (AMD EPYC).", "single points of a molecule in VASP, in r²SCAN+rVV10 (38 atoms): 360 s on 32 vCPUs (AMD EPYC).", "rev-vdW-DF2 relaxation of a molecule in VASP, with the learned potential PET-MAD-S choosing the steps (2 atoms): 160 s on 8 vCPUs (AMD EPYC).", "single points of a molecule in VASP, in rev-vdW-DF2, optB88-vdW, BEEF-vdW (2 atoms): 206 s on 8 vCPUs (AMD EPYC).", "single points of a molecule in VASP, in r²SCAN+rVV10 (2 atoms): 183 s on 8 vCPUs (AMD EPYC).", "search over packings with the learned potential PET-MAD-S and D3, 3 runs (98 to 114 atoms): 401 to 522 s each on 32 vCPUs (AMD EPYC, Intel Xeon).", "rev-vdW-DF2 relaxation in VASP, with the learned potential PET-MAD-S choosing the steps, 10 runs (53 to 114 atoms): 631 to 3,682 s each on 32 vCPUs (AMD EPYC, Intel Xeon).", "rev-vdW-DF2 relaxation in VASP, with the learned potential PET-MAD-S choosing the steps, 8 runs (16 to 40 atoms): 523 to 2,120 s each on 16 vCPUs (AMD EPYC, Intel Xeon).", "single points in VASP, in rev-vdW-DF2, optB88-vdW, BEEF-vdW, 4 runs (53 to 114 atoms): 2,216 to 6,946 s each on 32 vCPUs (AMD EPYC).", "single points in VASP, in r²SCAN+rVV10, 6 runs (16 to 114 atoms): 2,075 to 5,667 s each on 32 vCPUs (AMD EPYC, Intel Xeon).", "single points in VASP, in rev-vdW-DF2, with spin, 3 runs (53 to 114 atoms): 756 to 1,940 s each on 32 vCPUs (AMD EPYC, Intel Xeon).", "single points in VASP, in rev-vdW-DF2, optB88-vdW, BEEF-vdW, 4 runs (16 to 40 atoms): 1,197 to 2,850 s each on 16 vCPUs (AMD EPYC, Intel Xeon).", "search over packings with the learned potential PET-MAD-S and D3 (53 atoms): 234 s on 16 vCPUs (AMD EPYC)."]}